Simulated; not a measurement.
{"reaction": "InF3 + HCOOH → In(HCOO)F2 + HF", "what": "Protolysis in the gas: the HCOO of HCOOH takes the place of F on In, and that leaves with its H.", "abbreviations": {"HCOO": "formate"}, "about": "One reaction of two uncharged molecules in the gas. The first is a precursor for atomic layer or chemical vapour deposition, a fragment of one or the product of its earlier exchanges, and the other a co-reactant, etchant, by-product or radical that it may meet. Such reactions run where doses overlap, and are only analogues of those on a surface. The reaction was listed by rule, so the same pair may react faster in another way, and its molecules may never have been made. Each is taken as a monomer, though some, such as BH3 and many of Al's, dimerise. Formulas show which atoms are joined, and no multiple bonds.", "method": {"program": "PySCF 2.15.1, in Gaussian basis sets with density fitting. Elements beyond Kr have scalar-relativistic core potentials, and lighter ones no relativity.", "search": "The learned potential OrbMol-v2 searched each molecule's shapes, conformers and spins. It sought the path from random guesses with the bonds half made, and by drawing the free molecules together, and followed each saddle down on both sides. Isomers of one complex are taken to interconvert freely.", "structures": "The lowest few forms of each molecule and the lowest path's saddles were relaxed in ωB97X-D3(BJ), in def2-TZVP with def2-SVP on C and H. So were that path's intermediates, and the reactants' complex and the deepest one where the potential binds them by over 34 kJ/mol, in one whole spin. That functional also gave the harmonic vibrations (by finite differences), the dipoles, the Mayer bond orders and the Hirshfeld charges, whose free atoms are spherical, spin-restricted Hartree–Fock ones.", "energies": "Single points on those structures in def2-TZVPD, with no counterpoise correction. ωB97M-V is the main method, and each molecule has the spin that is lowest in it. Open shells are unrestricted, and so is a singlet saddle, pair's complex or molecule with a partly filled d shell, where ωB97X-D3(BJ) finds that lower. Those states were tested for stability only in that functional, from which the others start. The d⁰ molecules of Cr, Ru and Os were tested too, unless a doubt says otherwise, but are taken as open shells only where all four functionals prefer that by 8 kJ/mol or more, since exact exchange favours it. Other singlet molecules are restricted and untested. r²SCAN has no exact exchange, and usually puts barriers too low. Spin–orbit coupling is left out, but for the levels of free O, OH and halogen atoms, which are from separate first-order PBE0 runs in our DFT code.", "CCSD(T)": "On restricted Hartree–Fock orbitals with a frozen core, in def2-TZVPP, plus MP2's change on going to def2-QZVPP. It isn't extrapolated to a complete basis. Transition metals' outer s and p shells, and the d shells of Ga to Br and In to I, are correlated in these valence bases with no counterpoise correction, which overbinds their saddles and complexes (by up to 26 kJ/mol, or 39%, in a few tests in MP2).", "thermal_terms": "Ideal gases at 1 bar, of rigid rotors with unscaled harmonic vibrations, each in one conformer. The entropy of modes under about 100 cm⁻¹ is damped by Grimme's formula. All the methods share these terms.", "rates": "Transition-state theory from the free reactants over each saddle, with Eckart's tunnelling. That is in series with their meeting, as hard spheres 5 Å across, and with the products' parting, by detailed balance with such a meeting (or for a single product, with its falling apart at kT/h). They're forward rates, in the limit of high pressure, with any complex in a steady state. An error of 10 kJ/mol changes one eightfold at 300 °C. The shared entropies' error can be tenfold too, and isn't in the spread."}, "known_errors": ["Against measurements on small molecules, ωB97M-V missed three of our five marks. Its reaction enthalpies are off by 7 kJ/mol on average (8%) in 27 cases with no transition metal, which passed, and by 20 (24%) in 14 with one, which missed. Its 16 rates of abstraction are off threefold on average, which passed. Its 12 other rates are off twentyfold, and their changes between like cases by 106%, which missed. The worst are its only two of transition metals: Ti(NMe2)4 with NH3 is ten million times too slow, for no known reason, and Fe(CO)4 with H2, which changes spin, 20,000 times too fast. Its 20 activation energies are off by 7 kJ/mol (42%), which missed. In that order CCSD(T), which lacks that Ti case, is off by 6%, 16%, elevenfold, eightfold and 21%. Four more cases have no calculated rate. Nearly all the rates are of silanes and germanes, and none is of Mo, W, Ru, Rh or Ir, nor of an exchange between centres, a silylation, an addition to an oxo or a transfer of O.", "In 47 random cases with a rate, most of them small, a separate search from other random starts gave one over ten times higher in 1 (2%), by 300,000 times, and over ten times lower in 2.", "DFT refines only the potential's lowest saddle for a stage, unless that fails. "], "molecules": {"InF3": {"spin": "singlet", "reacting_bonds": ["In–F 1.92 Å, order 0.91"], "charges_e": ["In +0.99"], "dipole_D": 0.01, "symmetry_number": 6}, "HCOOH": {"spin": "singlet", "reacting_bonds": ["H–O 0.97 Å, order 0.95"], "dipole_D": 1.52, "symmetry_number": 1}, "In(HCOO)F2": {"spin": "singlet", "reacting_bonds": ["In–O 2.17 Å, order 0.50; summed over that group's 2 donor atoms, 1.00"], "charges_e": ["In +0.89"], "dipole_D": 3.14, "symmetry_number": 2}, "HF": {"spin": "singlet", "reacting_bonds": ["H–F 0.93 Å, order 0.97"], "dipole_D": 1.9, "symmetry_number": 1}}, "reaction_enthalpy_at_298_K_kJ_mol": {"ωB97M-V": -63.1, "PW6B95-D3(BJ)": -62.8, "PBE0-D3(BJ)": -61.9, "r²SCAN-D4": -63.3, "CCSD(T)": -74.5, "range": "12.6 kJ/mol, 19% of their mean size", "signs": "agree"}, "of_which_zero_point_kJ_mol": -5.7, "reaction_entropy_at_298_K_J_mol_K": -26.8, "ωB97M-V_reaction_free_energy_at_1_bar_kJ_mol": {"100 °C": -52.9, "200 °C": -50.1, "300 °C": -47.5, "400 °C": -44.9}, "paths": [{"whole_spin": "singlet", "tries": 64, "path": "The lowest found. A lower one may exist.", "stages": [{"saddle_between": "the reactants' complex and the products' complex, by descents in DFT", "imaginary_mode_cm-1": "149i", "enthalpy_over_the_free_reactants_at_298_K_kJ_mol": {"ωB97M-V": -93.2, "PW6B95-D3(BJ)": -88.4, "PBE0-D3(BJ)": -89.8, "r²SCAN-D4": -98.9, "CCSD(T)": -101.4, "range": "13.0 kJ/mol, 14% of their mean size", "signs": "agree"}, "of_which_zero_point_kJ_mol": 1.2, "entropy_at_298_K_J_mol_K": -156.6, "parting": ["In–F 2.30 Å, order 0.27", "H–O 1.66 Å, order 0.07"], "forming": ["In–O 2.12 Å, order 0.56; summed over that group's 2 donor atoms, 0.81", "H–F 0.96 Å, order 0.86"], "charge_on_the_first_reactants_atoms_e": 0.02, "structure_Å": "In 0.00 0.00 0.00; F 0.69 0.30 -2.17; F -1.82 0.58 -0.28; F 0.66 -1.80 0.14; O 0.92 1.21 1.47; C 1.64 1.96 0.74; H 2.25 2.73 1.25; O 1.67 1.86 -0.50; H 1.24 1.03 -1.87"}], "lowest_complexes_found": [{"what": "the reactants' complex", "enthalpy_over_the_free_reactants_at_298_K_kJ_mol": {"ωB97M-V": -143.2, "PW6B95-D3(BJ)": -136.4, "PBE0-D3(BJ)": -142.2, "r²SCAN-D4": -148.0, "range": "11.6 kJ/mol, 8% of their mean size", "signs": "agree"}, "entropy_at_298_K_J_mol_K": -160.4, "parting": ["In–F 2.02 Å, order 0.60", "H–O 1.03 Å, order 0.81"], "forming": ["In–O 2.17 Å, order 0.41", "H–F 1.45 Å, order 0.20"], "charge_on_the_first_reactants_atoms_e": -0.14}]}], "rates": {"°C": [100, 200, 300, 400], "log10_rate_constant_cm3_per_molecule_and_s": {"ωB97M-V": [-9.4, -9.4, -9.3, -9.3], "PW6B95-D3(BJ)": [-9.4, -9.4, -9.3, -9.3], "PBE0-D3(BJ)": [-9.4, -9.4, -9.3, -9.3], "r²SCAN-D4": [-9.4, -9.4, -9.3, -9.3], "CCSD(T)": [-9.4, -9.4, -9.3, -9.3], "range": [0.0, 0.0, 0.0, 0.0]}, "ωB97M-V_log10_chance_per_collision": [0.0, 0.0, 0.0, 0.0], "ωB97M-V_limited_at_300_°C_by": "the reactants' meeting, so this is only a ceiling, and the need to line up can make the real rate far lower", "ωB97M-V_tunnelling_factor_at_the_highest_saddle": [1.0, 1.0, 1.0, 1.0]}, "doubts": ["Some of these results are doubtful; see the notes after them."], "notes_on_the_results": {"doubts": ["Its highest saddle lies below the free reactants in electronic energy, where transition-state theory overstates the rate. No barrier was sought on the way into the complex before it."]}, "run_times": ["search over shapes, conformers and spins, with the learned potential OrbMol-v2, 4 runs (2 to 7 atoms): 12 to 27 s each on 4 vCPUs (AMD EPYC).", "ωB97X-D3(BJ) relaxations and vibrations, and single points in four functionals, in PySCF, 3 runs (2 to 5 atoms): 10 to 63 s each on 4 vCPUs (AMD EPYC).", "ωB97X-D3(BJ) relaxations and vibrations, and single points in four functionals, in PySCF (7 atoms): 201 s on 8 vCPUs (Intel Xeon).", "search for a reaction's path, with the learned potential OrbMol-v2 (9 atoms): 184 s on 16 vCPUs (AMD EPYC).", "ωB97X-D3(BJ) saddle search and vibrations, and single points in four functionals, in PySCF (9 atoms): 1,067 s on 8 vCPUs (Intel Xeon).", "ωB97X-D3(BJ) relaxation of a complex, its vibrations, and single points in four functionals, in PySCF (9 atoms): 310 s on 8 vCPUs (AMD EPYC).", "CCSD(T) in a triple-zeta basis, and MP2 in that and a quadruple-zeta one, in PySCF (9 atoms): 1,080 s on 16 vCPUs (AMD EPYC).", "CCSD(T) in a triple-zeta basis, and MP2 in that and a quadruple-zeta one, in PySCF, 3 runs (2 to 5 atoms): 4 to 72 s each on 4 vCPUs (AMD EPYC).", "CCSD(T) in a triple-zeta basis, and MP2 in that and a quadruple-zeta one, in PySCF (7 atoms): 293 s on 8 vCPUs (AMD EPYC)."]}